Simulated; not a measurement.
{"material": "Im-3m Fe(110) on Pnma MoO₃(100)", "family": "metals on semiconductors and insulators", "design": {"substrate": "MoO3", "film": "Fe", "fit": 1}, "method": "One abrupt interface between two stoichiometric slabs in vacuum, at 0 K, with the film strained to the substrate. Indices are on the axes of each space group's standard setting. Each crystal was relaxed beforehand in r²SCAN+rVV10 in VASP. The learned potential PET-MAD ranked its faces and endings, and with D3 chose the arrangement, and but for magnetic metals and some other magnets set the film's thinning and inner displacements and each slab's far face, which DFT holds as they are. r²SCAN+rVV10 in our DFT code (PAW, 480 eV, dipole correction) relaxed up to 6 Å on each side of the interface, and the same atoms of each slab alone, for up to three pairs of endings. The values are those of the pair with the highest work of separation less the cost of its two cuts, which is the potential's less what the bare slabs gain in DFT. Band edges are those of the unstrained bulk crystals in HSE06, plus any spin–orbit shift from r²SCAN in VASP, lined up by the atoms' potentials in each slab's middle, and followed to the interface along any field there.", "check_against_measurements": {"summary": "The barriers were compared with published measurements on 249 pairs, whatever face was measured and with a pair's two barriers related by its measured gap, and were 0.45 eV off for electrons and 0.53 for holes (root mean square), with the largest misses on wide gaps. Their differences between two substrates under one metal beat predicting none, though for electrons only narrowly without the gaps of over 5 eV, but those between two metals on one substrate didn't: they were 0.44 eV off against 0.38, though 70% of those measured at 0.2 eV or more had the right sign. The works were compared with those of 62 pairs, mostly from liquid drops on ceramics or glass and then raised by 28% (the median by which the solid metals' calculated surface energies exceed their liquids' measured surface tensions), and were 0.76 J/m² too high on average, most of all on nitrides, SiC and diamond, and their differences were worse than predicting none (1.04 against 0.54 J/m²). The dipole is unchecked. Where two metals' barriers were calculated to differ by 0.65 eV or more, the measured difference was typically a third of that, so a ranking of metals is the calculation's, and may not hold in real contacts. The 25 electron barriers that were calculated at 0.6 eV or less, with 1.5 eV or more for holes, were 0.5 eV too low on average. About a fifth of the library was added after this comparison: most of its magnets, ordered alloys and semimetals, every crystal of over 24 atoms, and those with Pr, Nd or a noble gas. Eleven electron barriers with those metals, seven of them Cr's, were then 0.77 eV off, or 0.43 without Cr on BN, which was 2.2 eV too low. Three more were stopped unfinished.", "properties": {"electron barrier": {"bar": "missed, with an error in a change of substrate of 0.63 eV, against a bar of 0.40 and 1.31 for predicting no change", "least_change_taken_as_resolved": "0.65 eV"}, "hole barrier": {"bar": "missed, with an error in a change of substrate of 0.80 eV, against a bar of 0.40 and 1.71 for predicting no change", "least_change_taken_as_resolved": "0.8 eV"}}, "failed": {"a barrier's change between two metals on one substrate": "an error of 0.44 eV, against a bar of 0.40 and 0.38 for predicting no change", "work of separation": "an error in a change of 1.04 J/m², against a bar of 0.45 and 0.54 for predicting no change"}}, "known_limit": "Against measurements of liquid metals on crystals with a gap, this method's works of separation did worse than predicting no change. They are those of ideal, clean faces, and can be many times the measured ones, above all on diamond, SiC and nitrides.", "warnings": ["Nothing tests how far the two crystals would react in time, or whether this interface could be grown. Other faces, endings or oxygen contents can give very different values."], "caution": "Some of these results are doubtful; see the notes after them.", "substrate": {"formula": "MoO3", "space_group": "Pnma", "lattice_lengths_A": [13.616, 3.687, 3.901], "face": "(100)", "cells_in_the_ending": 1, "outer_planes_before_relaxing": "O, MoO at 1.8 Å, O at 2.2 Å", "on_the_relaxed_bare_face": "each element's outermost atom lies at a depth of 0.0 Å for O and 1.7 Å for Mo", "hse06_gap_eV": 3.2, "r2scan_rvv10_gap_without_spin_orbit_coupling_eV": 2.25, "spin_orbit_coupling_included": true, "bare_ionisation_energy_eV": 9.57, "bare_electron_affinity_eV": 6.37}, "film": {"formula": "Fe", "space_group": "Im-3m", "lattice_lengths_A": [2.855, 2.855, 2.855], "face": "(110)", "cells_in_the_ending": 1, "outer_planes_before_relaxing": "Fe, Fe at 2.0 Å", "note": "The lattice lengths are the unstrained crystal's, and the bare levels the strained film's.", "bare_work_function_eV": 5.13}, "fit": "8 cells of Fe(110) on 3 of MoO₃(100), with [1-10] along [001], in 43.2 Å² and 120 atoms; the film is strained by −3.1% and −3.4% in the plane and +3.6% along its normal", "values": {"electron_barrier_eV": 0.16, "hole_barrier_eV": 3.04, "work_of_separation_J_per_m2": 2.04, "shortest_distance_across_A": 1.94, "interface_dipole_eV": -1.41}, "standard_errors": {"electron_barrier_eV": 0.2, "hole_barrier_eV": 0.2, "interface_dipole_eV": 0.2}, "definitions": {"electron_barrier_eV": "The substrate's conduction edge less the Fermi level.", "hole_barrier_eV": "The Fermi level less the substrate's valence edge.", "work_of_separation_J_per_m2": "The energy to part the interface into two relaxed slabs, with the film still strained.", "shortest_distance_across_A": "The shortest distance between an atom of the substrate and one of the film.", "interface_dipole_eV": "How far joining raises the film's levels against the substrate's, from where a common vacuum level puts them.", "standard_errors": "Rough allowances for tied endings, a field in a slab, charge in r²SCAN's bands or a semimetal's gap on the k-mesh. They aren't statistical, and leave out the method's own error."}, "search": ["the learned potential PET-MAD, with D3's dispersion, relaxed 32 placings, and has a work of separation of 2.58 J/m² for this one", "MoO₃ ends, before relaxing and in one cell of its face, in O, MoO at 1.8 Å, O at 2.2 Å", "the potential has no spin, and was given Cr in place of Fe", "in the search, ferromagnetic Fe kept its bulk's structure throughout"], "other_endings": [], "bonding": "shortest distance across 1.94 Å (Fe–O, the film's atom first); contacts within 1.17 times their covalent radii and 0.7 Å of both atoms' shortest: Fe–O 20.9 per nm² at 1.94–2.05 Å", "structure": {"cell_A": [[0.0, 3.901, 0.0], [-11.061, 0.0, 0.0], [0.0, 0.0, 46.08]], "symbols": "O Mo O O O O Mo O O Mo O O O O Mo O O Mo O O O O Mo O O Mo O O O O Mo O O Mo O O O O Mo O O Mo O O O O Mo O O Mo O O O O Mo O O Mo O O O O Mo O O Mo O O O O Mo O Fe Fe Fe Fe Fe Fe Fe Fe Fe Fe Fe Fe Fe Fe Fe Fe Fe Fe Fe Fe Fe Fe Fe Fe Fe Fe Fe Fe Fe Fe Fe Fe Fe Fe Fe Fe Fe Fe Fe Fe Fe Fe Fe Fe Fe Fe Fe Fe", "substrate_atoms": 72, "positions_from_the_learned_potential_A": [[-6.45, 0.11, 7.13], [-6.45, 0.28, 8.78], [-6.46, 2.02, 9.0], [-4.61, 3.89, 9.33], [-6.46, 0.0, 11.16], [-4.61, 1.88, 11.46], [-4.61, 3.61, 11.69], [-4.61, 3.77, 13.35], [-6.45, 1.82, 13.95], [-6.45, 1.65, 15.62], [-6.45, 3.82, 15.84], [-4.61, 1.95, 16.15], [-6.45, 1.95, 17.97], [-4.61, 0.08, 18.27], [-4.61, 2.25, 18.5], [-4.61, 2.08, 20.16], [-6.45, 0.13, 20.76], [-6.45, 0.26, 22.42], [-6.44, 2.02, 22.65], [-4.57, 0.0, 23.1], [-6.45, 0.04, 24.77], [-4.64, 1.85, 25.25], [-4.62, 3.6, 25.2], [-4.99, 3.66, 27.16], [-2.77, 0.11, 7.13], [-2.77, 0.28, 8.78], [-2.77, 2.02, 9.0], [-0.93, 3.89, 9.33], [-2.77, 0.0, 11.16], [-0.93, 1.88, 11.46], [-0.92, 3.61, 11.69], [-0.92, 3.77, 13.35], [-2.77, 1.82, 13.95], [-2.77, 1.65, 15.62], [-2.77, 3.82, 15.84], [-0.92, 1.95, 16.15], [-2.77, 1.95, 17.97], [-0.92, 0.08, 18.27], [-0.92, 2.25, 18.5], [-0.92, 2.08, 20.16], [-2.77, 0.13, 20.76], [-2.76, 0.27, 22.4], [-2.75, 2.04, 22.67], [-0.92, 0.1, 23.12], [-2.8, 0.06, 25.22], [-0.92, 2.14, 25.19], [-0.91, 0.35, 25.23], [-0.91, 0.56, 27.22], [-10.14, 0.11, 7.13], [-10.14, 0.28, 8.78], [-10.14, 2.02, 9.0], [-8.3, 3.89, 9.33], [-10.14, 0.0, 11.16], [-8.3, 1.88, 11.46], [-8.3, 3.61, 11.69], [-8.3, 3.77, 13.35], [-10.14, 1.82, 13.95], [-10.14, 1.65, 15.62], [-10.14, 3.82, 15.84], [-8.3, 1.95, 16.15], [-10.14, 1.95, 17.97], [-8.3, 0.08, 18.27], [-8.3, 2.25, 18.5], [-8.3, 2.08, 20.16], [-10.14, 0.13, 20.76], [-10.14, 0.28, 22.4], [-10.14, 2.04, 22.67], [-8.33, 0.0, 23.1], [-10.09, 0.06, 25.22], [-8.25, 1.84, 25.25], [-8.27, 3.59, 25.2], [-7.89, 3.66, 27.16], [-3.67, 1.12, 38.95], [-2.29, 1.12, 36.86], [-3.67, 1.12, 34.77], [-2.29, 1.12, 32.68], [-3.67, 1.12, 30.59], [-2.29, 1.12, 28.5], [-5.06, 3.07, 38.95], [-3.67, 3.07, 36.86], [-5.06, 3.07, 34.77], [-3.67, 3.07, 32.68], [-5.06, 3.07, 30.59], [-3.67, 3.07, 28.5], [-6.44, 1.12, 38.95], [-5.06, 1.12, 36.86], [-6.44, 1.12, 34.77], [-5.06, 1.12, 32.68], [-6.44, 1.12, 30.59], [-5.06, 1.12, 28.5], [-7.82, 3.07, 38.95], [-6.44, 3.07, 36.86], [-7.82, 3.07, 34.77], [-6.44, 3.07, 32.68], [-7.82, 3.07, 30.59], [-6.44, 3.07, 28.5], [-9.2, 1.12, 38.95], [-7.82, 1.12, 36.86], [-9.2, 1.12, 34.77], [-7.82, 1.12, 32.68], [-9.2, 1.12, 30.59], [-7.82, 1.12, 28.5], [-10.59, 3.07, 38.95], [-9.2, 3.07, 36.86], [-10.59, 3.07, 34.77], [-9.2, 3.07, 32.68], [-10.59, 3.07, 30.59], [-9.2, 3.07, 28.5], [-0.91, 1.12, 38.95], [-10.59, 1.12, 36.86], [-0.91, 1.12, 34.77], [-10.59, 1.12, 32.68], [-0.91, 1.12, 30.59], [-10.59, 1.12, 28.5], [-2.29, 3.07, 38.95], [-0.91, 3.07, 36.86], [-2.29, 3.07, 34.77], [-0.91, 3.07, 32.68], [-2.29, 3.07, 30.59], [-0.91, 3.07, 28.5]], "relaxed_positions_A": [[-6.45, 0.11, 7.13], [-6.45, 0.28, 8.78], [-6.46, 2.02, 9.0], [-4.61, 3.89, 9.33], [-6.46, 0.0, 11.16], [-4.61, 1.88, 11.46], [-4.61, 3.61, 11.69], [-4.61, 3.77, 13.35], [-6.45, 1.82, 13.95], [-6.45, 1.65, 15.62], [-6.45, 3.82, 15.84], [-4.61, 1.95, 16.15], [-6.45, 1.95, 17.97], [-4.61, 0.08, 18.27], [-4.61, 2.25, 18.5], [-4.61, 2.08, 20.16], [-6.45, 0.13, 20.76], [-6.45, 0.29, 22.42], [-6.45, 2.1, 22.63], [-4.56, 0.13, 23.05], [-6.45, 0.17, 24.73], [-4.63, 2.0, 25.2], [-4.63, 3.77, 25.2], [-4.95, 3.79, 27.11], [-2.77, 0.11, 7.13], [-2.77, 0.28, 8.78], [-2.77, 2.02, 9.0], [-0.93, 3.89, 9.33], [-2.77, 0.0, 11.16], [-0.93, 1.88, 11.46], [-0.92, 3.61, 11.69], [-0.92, 3.77, 13.35], [-2.77, 1.82, 13.95], [-2.77, 1.65, 15.62], [-2.77, 3.82, 15.84], [-0.92, 1.95, 16.15], [-2.77, 1.95, 17.97], [-0.92, 0.08, 18.27], [-0.92, 2.25, 18.5], [-0.92, 2.08, 20.16], [-2.77, 0.13, 20.76], [-2.75, 0.01, 22.41], [-2.71, 2.12, 22.67], [-0.92, 0.23, 23.13], [-2.78, 0.2, 25.13], [-0.92, 2.31, 25.18], [-0.92, 0.55, 25.2], [-0.92, 0.63, 27.18], [-10.14, 0.11, 7.13], [-10.14, 0.28, 8.78], [-10.14, 2.02, 9.0], [-8.3, 3.89, 9.33], [-10.14, 0.0, 11.16], [-8.3, 1.88, 11.46], [-8.3, 3.61, 11.69], [-8.3, 3.77, 13.35], [-10.14, 1.82, 13.95], [-10.14, 1.65, 15.62], [-10.14, 3.82, 15.84], [-8.3, 1.95, 16.15], [-10.14, 1.95, 17.97], [-8.3, 0.08, 18.27], [-8.3, 2.25, 18.5], [-8.3, 2.08, 20.16], [-10.14, 0.13, 20.76], [-10.15, 0.01, 22.41], [-10.19, 2.12, 22.67], [-8.34, 0.13, 23.05], [-10.12, 0.2, 25.13], [-8.27, 2.0, 25.2], [-8.27, 3.77, 25.2], [-7.95, 3.79, 27.11], [-3.68, 1.21, 38.84], [-2.3, 1.21, 36.75], [-3.68, 1.21, 34.66], [-2.31, 1.21, 32.6], [-3.68, 1.22, 30.53], [-2.3, 1.22, 28.47], [-5.07, 3.16, 38.84], [-3.68, 3.16, 36.75], [-5.07, 3.16, 34.66], [-3.69, 3.17, 32.59], [-5.08, 3.17, 30.52], [-3.67, 3.18, 28.46], [-6.45, 1.21, 38.84], [-5.07, 1.21, 36.75], [-6.45, 1.21, 34.66], [-5.07, 1.21, 32.59], [-6.45, 1.23, 30.53], [-5.04, 1.27, 28.49], [-7.83, 3.16, 38.84], [-6.45, 3.16, 36.75], [-7.83, 3.16, 34.66], [-6.45, 3.17, 32.6], [-7.82, 3.17, 30.52], [-6.45, 3.21, 28.39], [-9.21, 1.21, 38.84], [-7.83, 1.21, 36.75], [-9.21, 1.21, 34.66], [-7.83, 1.21, 32.59], [-9.22, 1.22, 30.53], [-7.86, 1.27, 28.49], [-10.6, 3.16, 38.84], [-9.21, 3.16, 36.75], [-10.6, 3.16, 34.66], [-9.21, 3.17, 32.59], [-10.59, 3.17, 30.54], [-9.23, 3.18, 28.46], [-0.92, 1.21, 38.84], [-10.6, 1.21, 36.75], [-0.92, 1.21, 34.66], [-10.59, 1.21, 32.6], [-0.92, 1.22, 30.56], [-10.6, 1.22, 28.47], [-2.3, 3.16, 38.84], [-0.92, 3.16, 36.75], [-2.3, 3.16, 34.66], [-0.92, 3.17, 32.6], [-2.31, 3.17, 30.54], [-0.92, 3.12, 28.52]], "largest_force_eV_per_A": 0.045}, "notes_on_the_results": {"warnings": ["The Fermi level has reached r²SCAN's own conduction band, whose carriers hold it back, so the barriers are less sure. The edges are read just behind the relaxed atoms."]}, "run_times": ["structure search with the learned potential PET-MAD and D3 (120 atoms): 238 s on 16 vCPUs (AMD EPYC).", "r²SCAN+rVV10 potentials and edges of a bulk crystal in our DFT code (16 atoms): 6 s on 16 vCPUs (AMD EPYC).", "HSE06 band edges of a bulk crystal in our DFT code (16 atoms): 13 s on 16 vCPUs (Intel Xeon).", "r²SCAN+rVV10 relaxation of a slab in our DFT code, 3 runs (48 to 120 atoms): 63 to 1,679 s each on 16 vCPUs (AMD EPYC, Intel Xeon).", "r²SCAN+rVV10 single point of a slab in our DFT code (120 atoms): 429 s on 60 vCPUs (AMD EPYC).", "r²SCAN+rVV10 single point of a slab in our DFT code, 2 runs (48 to 72 atoms): 31 to 85 s each on 16 vCPUs (AMD EPYC)."]}